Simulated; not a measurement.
{"formula": "RhSBr", "space_group": "F-43m", "property": "orbital make-up of the electronic states", "method": {"name": "r²SCAN, with Löwdin's projections of the states", "program": "our DFT code", "known_error": "In our tests on 61 crystals, our DFT code and VASP agreed within 0.05 eV on a centre and 1 point on a share nine times in ten, but another choice of orbitals often changes a share by 10 to 60% of itself, and typically moves a centre by 0.1 eV, or by 0.3 for an early metal's d and 0.7 for a metal's p."}, "notes": ["Our DFT code projects the states on free atoms' orbitals, made orthogonal by Löwdin's method, and our own script averages over energy, so counts and shares are approximate.", "A shell's centre is the mean energy of the middle 80% of its filled states, over all its element's atoms, and its marks are the means around their 10% and 90% points. Its count includes its share of the bonds, so a formally empty shell has one too.", "Energies are from the valence-band top, and states are counted down to −12 eV, or −17 for S 3p and Br 4p. A shell may have gaps between its marks, so its centre is a mean and needn't be a level. Weight in a distant band can pull a mark far out, and the centre too.", "The shares of the highest filled and the lowest empty state are means over any states that are degenerate with them. Those within 0.3 eV can differ, since a flatter band nearby can outweigh that state.", "The rest of the states lies in shells that aren't named, such as most elements' outer s, or in no orbital, as between the atoms. Most metals' empty p shells aren't projected on, so their neighbours' counts and shares take in part of that weight.", "These states are calculated without spin–orbit coupling, which would split Br 4p.", "The remaining notes are on the crystal's structure and ground state.", "In our tests on compounds of Rh, Ir, Pd, Pt or Au with oxygen or a halogen, the gap in r²SCAN was typically 30 to 50% narrower than HSE06's, which may itself be too wide."], "values": {"filled_shells": {"Rh 4d": {"electrons_per_atom": 7.9, "centre_eV": -2.14, "lower_mark_eV": -4.9, "upper_mark_eV": -0.3}, "S 3p": {"electrons_per_atom": 4.2, "centre_eV": -3.41, "lower_mark_eV": -5.3, "upper_mark_eV": -0.4}, "Br 4p": {"electrons_per_atom": 5.3, "centre_eV": -3.25, "lower_mark_eV": -5.0, "upper_mark_eV": -0.9}}, "shares_within_0.3_eV_of_the_valence_band_top_percent": {"Rh 4d": 59, "S 3p": 27, "Br 4p": 11, "the rest": 3}, "shares_within_0.3_eV_of_the_conduction_band_bottom_percent": {"Rh 4d": 50, "S 3p": 31, "Br 4p": 11, "the rest": 8}, "shares_of_the_highest_filled_state_percent": {"Rh 4d": 59, "S 3p": 26, "Br 4p": 13, "the rest": 2}, "shares_of_the_lowest_empty_state_percent": {"Rh 4d": 53, "S 3p": 31, "Br 4p": 7, "the rest": 9}}, "structure": {"cell": {"a": 10.32}, "sites": [["Rh", "16e", 0.1175, 0.1175, 0.1175], ["S", "16e", 0.8958, 0.8958, 0.8958], ["Br", "16e", 0.3718, 0.3718, 0.3718]], "relaxed_in": "r²SCAN", "starting_structure": "a guess, made by putting other elements into another crystal's structure, and relaxing or resizing it with learned potentials"}, "ground_state": {"method": "r²SCAN", "program": "our DFT code", "energy_above_hull_meV_per_atom": 2, "magnetic_order": "none"}, "run_times": {"this_property": ["Our DFT code, r²SCAN single point with density of states (12 atoms, 5×5×5 k-mesh, 10×10×10 k-mesh for the density of states): 29 s on 16 vCPUs (Intel Xeon)."]}}